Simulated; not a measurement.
{"formula": "Y3AuO6", "space_group": "P-1", "property": "Bader charges", "method": {"name": "r²SCAN, with Bader's analysis of the density", "program": "our DFT code", "known_error": "In our tests on over 100 crystals, our DFT code's and VASP's mean charges of an element differed by 0.01 e in the median, and by about 0.3 e at most, in perchlorates, where our DFT code's match a calculation with all the electrons."}, "notes": ["Sites are numbered by element in the order of the structure's list, and are given only where an element's atoms differ by 0.05 e or more.", "A Bader charge is not an oxidation state: in a salt it's usually smaller, and in an alloy it also counts how the atoms share the space.", "Our own script averages the atoms' charges, and gives any maximum of the density on a bond between two like atoms of a non-metal or metalloid to those atoms.", "The values leave out spin–orbit coupling.", "The remaining notes are on the crystal's structure and ground state.", "In our tests on compounds of Rh, Ir, Pd, Pt or Au with oxygen or a halogen, the gap in r²SCAN was typically 30 to 50% narrower than HSE06's, which may itself be too wide."], "values": {"mean_charges_e": {"Y": 2.24, "Au": 1.12, "O": -1.3}, "charges_of_unlike_sites_e": {"O1": -1.23, "O2": -1.23, "O3": -1.46}, "mean_basin_volumes_Å3": {"Y": 12.4, "Au": 17.5, "O": 13.5}}, "structure": {"cell": {"a": 3.579, "b": 5.53, "c": 7.017, "alpha": 90.02, "beta": 102.73, "gamma": 91.22}, "sites": [["Y", "1a", 0, 0, 0], ["Y", "2i", 0.3888, 0.4694, 0.7357], ["Au", "1b", 0, 0, 0.5], ["O", "2i", 0.1274, 0.7985, 0.2879], ["O", "2i", 0.1641, 0.3135, 0.3931], ["O", "2i", 0.478, 0.7439, 0.9716]], "relaxed_in": "r²SCAN", "starting_structure": "a guess, made by putting other elements into another crystal's structure, and relaxing or resizing it with learned potentials"}, "ground_state": {"method": "r²SCAN", "program": "our DFT code", "energy_above_hull_meV_per_atom": 0, "magnetic_order": "none"}, "run_times": {"this_property": ["Our DFT code, r²SCAN single point with Bader charges (10 atoms, 330 k-points): 7 s on 16 vCPUs (AMD EPYC)."]}}